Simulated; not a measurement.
{"formula": "Zr9Mo4P", "space_group": "P6_3/mmc", "property": "plasma frequency and Fermi velocity", "method": {"name": "r²SCAN", "program": "The DFT code and BoltzTraP2 26.3.1", "known_error": "In our tests on 28 metals, its plasma frequencies missed the measured ones by 13% in the median and were mostly too high, most of all in the magnets Fe and FeSn, at 1.7 and 2.6 times the measured."}, "notes": ["BoltzTraP2 interpolated the bands from 3872 irreducible k-points. The sums over the Fermi surface are at 300 K, without spin–orbit coupling. The plasma frequency is Drude's, unscreened. All electrons are taken to have one mean free path λ, which isn't calculated. Correlations that make electrons heavier are left out."], "values": {"plasma_frequency_eV": 1.81, "rms_fermi_velocity_1e5_m_per_s": 1.96, "resistivity_times_mean_free_path_1e-16_ohm_m2": 32.0, "lowest_plasma_frequency_eV": 1.5, "highest_plasma_frequency_eV": 2.3, "resistivity_times_mean_free_path_along_best_axis_1e-16_ohm_m2": 20.9, "resistivity_times_mean_free_path_along_worst_axis_1e-16_ohm_m2": 43.6}, "structure": {"cell": {"a": 8.714, "c": 8.702}, "sites": [["Zr", "6h", 0.5379, 0.0758, 0.25], ["Zr", "12k", 0.1979, 0.3958, 0.0464], ["Mo", "2a", 0, 0, 0], ["Mo", "6h", 0.8922, 0.7844, 0.25], ["P", "2c", "1/3", "2/3", 0.25]], "relaxed_in": "r²SCAN", "starting_structure": "a guess, made by putting other elements into another crystal's structure, and relaxing or resizing it with learned potentials"}, "ground_state": {"method": "r²SCAN", "program": "dft", "energy_above_hull_meV_per_atom": 32, "magnetic_order": "none"}, "notes_on_the_results": {"notes": ["The plasma frequency is 1.50 eV in the ab plane and 2.30 along c, with a root mean square of 1.81. On their own k-mesh, these sums have 0.67 states per eV and atom at the Fermi level.", "The resistivity times λ is 43.6 × 10⁻¹⁶ Ω m² in the ab plane and 20.9 along c, with a harmonic mean of 32.0."]}, "run_times": {"this_property": ["r²SCAN single point with band energies, 21 runs (28 atoms, 5×5×5 k-mesh): from 11 s (bands at 24 k-points) to 4.6 min (bands at 553 k-points) on 16 vCPUs (Intel Xeon), summing to 37 min.", "BoltzTraP2, band interpolation and Boltzmann transport, 6 runs (28 atoms): from 3 s (15 bands, 24 irreducible k-points) to 38 s (16 bands, 1,456 irreducible k-points) on 4 vCPUs (AMD EPYC), summing to 62 s.", "BoltzTraP2, band interpolation and Boltzmann transport (28 atoms, 16 bands, 3,872 irreducible k-points): 2.2 min on 32 vCPUs (AMD EPYC).", "Together these used 11 vCPU-hours."]}}